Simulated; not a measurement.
{"material": "Fm-3m PbS(100) on P2₁2₁2₁ As₂O₅(100)", "family": "junctions of semiconductors and insulators", "design": {"substrate": "As2O5", "film": "PbS", "fit": 1}, "method": "One abrupt interface between two stoichiometric slabs in vacuum, at 0 K, with the film strained to the substrate. Indices are on the axes of each space group's standard setting. Each crystal was relaxed beforehand in r²SCAN+rVV10 in VASP. The learned potential PET-MAD ranked its faces and endings, and with D3 chose the arrangement, and but for magnetic metals and some other magnets set the film's thinning and inner displacements and each slab's far face, which DFT holds as they are. r²SCAN+rVV10 in our DFT code (PAW, 480 eV, dipole correction) relaxed up to 6 Å on each side of the interface, and the same atoms of each slab alone, for up to three pairs of endings. The values are those of the pair with the highest work of separation less the cost of its two cuts, which is the potential's less what the bare slabs gain in DFT. Band edges are those of the unstrained bulk crystals in HSE06, plus any spin–orbit shift, lined up by the atoms' potentials in each slab's middle, and followed to the interface along any field there. The spin–orbit shifts of PbS are HSE06's own, on that build. They're how far the whole zone's edges move, against the mean potential, when the coupling is turned on. The spin–orbit shifts of As₂O₅ are from r²SCAN in VASP.", "check_against_measurements": {"summary": "The valence offsets were compared with published measurements on 103 pairs, whatever face was measured, and the conduction offsets on 40, many of them derived from measured gaps. They were 0.91 and 0.93 eV off (root mean square). Half of the valence offsets were within 0.38 eV, but 19 missed by over 1 eV, and the worst by 3.9 eV. Sorted afterwards, those with a face that is said to be made neutral by a partly filled plane, or with a warning of a field, did no better than predicting no change, and those with a gap of over 6 eV were about 1.2 eV off. The work and the dipole are unchecked. About a fifth of the library was added after this comparison: most of its magnets, ordered alloys and semimetals, every crystal of over 24 atoms, and those with Pr, Nd or a noble gas.", "properties": {"valence offset": {"bar": "missed, with a mean error in a change of 0.92 eV, against a bar of 0.35 and 1.76 for predicting no change", "least_change_taken_as_resolved": "0.95 eV"}, "conduction offset": {"bar": "missed, with a mean error in a change of 0.70 eV, against a bar of 0.35 and 1.42 for predicting no change", "least_change_taken_as_resolved": "0.95 eV"}}}, "known_limit": "Our DFT code often warns that a k-mesh, which is shifted off Γ, lacks the crystal's symmetry. For 107 bulk crystals with that warning, the HSE06 gaps were within 0.1 eV of VASP's. Its effect on the slabs is untested.", "warnings": ["Only those faces of As₂O₅ that have small cells were tried, so it may have one of lower energy.", "Nothing tests how far the two crystals would react in time, or whether this interface could be grown. Other faces, endings or oxygen contents can give very different values."], "caution": "Some of these results are doubtful; see the notes after them.", "substrate": {"formula": "As2O5", "space_group": "P2_12_12_1", "lattice_lengths_A": [4.635, 8.477, 8.655], "face": "(100)", "cells_in_the_ending": 1, "outer_planes_before_relaxing": "O, O₂ at 0.8 Å, As₂O at 1.2 Å, O at 1.4 Å (the cut goes through a plane of As₂O₃, and leaves it partly filled, with As₂O₂)", "on_the_relaxed_bare_face": "each element's outermost atom lies at a depth of 0.0 Å for O and 1.2 Å for As", "hse06_gap_eV": 3.79, "r2scan_rvv10_gap_without_spin_orbit_coupling_eV": 2.52, "spin_orbit_coupling_included": true, "bare_ionisation_energy_eV": 9.81, "bare_electron_affinity_eV": 6.02}, "film": {"formula": "PbS", "space_group": "Fm-3m", "lattice_lengths_A": [5.944, 5.944, 5.944], "face": "(100)", "cells_in_the_ending": 1, "outer_planes_before_relaxing": "PbS, PbS at 3.0 Å", "on_the_relaxed_bare_face": "each element's outermost atom lies at a depth of 0.0 Å for Pb and 0.0 Å for S", "note": "The lattice lengths are the unstrained crystal's, and the bare levels the strained film's.", "hse06_gap_eV": 0.3, "r2scan_rvv10_gap_without_spin_orbit_coupling_eV": 0.59, "spin_orbit_coupling_included": true, "bare_ionisation_energy_eV": 4.5, "bare_electron_affinity_eV": 4.2}, "fit": "4 cells of PbS(100) on 1 of As₂O₅(100), with [01-1] along [010], in 73.4 Å² and 176 atoms; the film is strained by +3.0% and +0.8% in the plane and −0.4% along its normal", "values": {"valence_offset_eV": 3.13, "conduction_offset_eV": -0.36, "work_of_separation_J_per_m2": 0.99, "shortest_distance_across_A": 2.31, "interface_dipole_eV": -2.18, "alignment": "straddling (type I), with the lower conduction edge in PbS and the higher valence edge in PbS"}, "standard_errors": {}, "definitions": {"valence_offset_eV": "The film's valence edge less the substrate's.", "conduction_offset_eV": "The film's conduction edge less the substrate's.", "work_of_separation_J_per_m2": "The energy to part the interface into two relaxed slabs, with the film still strained.", "shortest_distance_across_A": "The shortest distance between an atom of the substrate and one of the film.", "interface_dipole_eV": "How far joining raises the film's levels against the substrate's, from where a common vacuum level puts them."}, "search": ["the learned potential PET-MAD, with D3's dispersion, relaxed 30 placings of 3 pairs of endings, and has a work of separation of 1.11 J/m² for this one", "As₂O₅ ends, before relaxing and in one cell of its face, in O, O₂ at 0.8 Å, As₂O at 1.2 Å, O at 1.4 Å (the cut goes through a plane of As₂O₃, and leaves it partly filled, with As₂O₂)", "PbS ends, before relaxing and in one cell of its face, in PbS, PbS at 3.0 Å"], "other_endings": ["in the same DFT with As₂O₅ ending in AsO, AsO₂ at 1.2 Å, O at 1.4 Å, O at 1.8 Å (the cut goes through a plane of As₂O₃, and leaves it partly filled, with AsO), which ranks 0.31 J/m² behind: valence offset +2.25 eV, conduction offset −1.23 eV, dipole −2.35 eV and work of separation 0.57 J/m², with a bare ionisation energy of 9.11 eV for As₂O₅ and Pb–O nearest across (its joined cell's furthest atom, of Pb, moved 1.94 Å; less sure, for a field in a slab, next to no gap in the joined cell and a rearranged joined cell)", "in the same DFT with As₂O₅ ending in AsO, O₂ at 0.9 Å, AsO₂ at 1.3 Å, AsO₂ at 2.2 Å (the cut goes through a plane of As₂O₃, and leaves it partly filled, with AsO), which ranks 0.33 J/m² behind: valence offset +2.13 eV, conduction offset −1.36 eV, dipole −2.36 eV and work of separation 0.51 J/m², with a bare ionisation energy of 8.99 eV for As₂O₅ and Pb–O nearest across (its joined cell's furthest atom, of Pb, moved 1.15 Å; less sure, for a field in a slab, next to no gap in the joined cell, states deep in a bare slab's gap and a rearranged bare slab)"], "bonding": "shortest distance across 2.31 Å (Pb–O, the film's atom first); contacts within 1.17 times their covalent radii and 0.7 Å of both atoms' shortest: Pb–O 5.5 per nm² at 2.31–2.40 Å", "structure": {"cell_A": [[8.477, 0.0, 0.0], [0.0, 8.655, 0.0], [0.0, 0.0, 56.0]], "symbols": "O O O As As O O O O As As O O O O O O As As O O O O As As O O O O O O As As O O O O As As O O O O O O As As O O O O As As O O O O O O As As O O O O As As O O O O O O As As O O O O As As O O O O O O As As O O O O As As O O O O O O As As O O O O As As O O O Pb S Pb S Pb S Pb S Pb S Pb S Pb S Pb S Pb S Pb S Pb S Pb S Pb S Pb S Pb S Pb S Pb S Pb S Pb S Pb S Pb S Pb S Pb S Pb S Pb S Pb S Pb S Pb S Pb S Pb S Pb S Pb S", "substrate_atoms": 112, "positions_from_the_learned_potential_A": [[7.46, 2.21, 6.8], [1.59, 1.24, 7.7], [4.35, 1.17, 7.75], [5.56, 5.02, 8.07], [8.32, 1.66, 8.04], [1.89, 8.5, 7.9], [8.01, 0.11, 8.76], [4.28, 3.91, 8.67], [6.88, 4.63, 9.15], [4.47, 2.19, 8.98], [1.03, 7.98, 9.4], [4.97, 6.49, 9.02], [0.09, 2.74, 9.37], [6.08, 2.09, 9.64], [2.28, 6.63, 9.65], [8.32, 6.82, 9.98], [3.3, 2.15, 10.26], [7.14, 3.34, 10.36], [3.88, 6.78, 10.27], [1.43, 0.4, 10.64], [4.11, 8.43, 10.62], [8.43, 4.38, 11.24], [5.78, 3.91, 11.41], [8.2, 6.02, 11.49], [2.97, 0.9, 11.51], [7.52, 2.02, 11.59], [4.02, 5.79, 11.63], [6.59, 6.43, 11.85], [1.92, 2.17, 12.31], [4.45, 1.44, 12.43], [0.96, 6.45, 12.53], [5.52, 5.15, 12.64], [0.28, 1.87, 12.71], [2.69, 8.3, 12.78], [0.04, 0.21, 12.99], [4.28, 4.12, 13.47], [6.92, 4.7, 13.68], [4.52, 2.46, 13.77], [1.29, 7.8, 13.8], [5.16, 6.54, 13.85], [0.18, 2.88, 14.04], [6.15, 2.18, 14.19], [2.33, 6.5, 14.59], [8.29, 7.21, 14.74], [3.31, 2.22, 14.92], [7.19, 3.48, 14.98], [3.96, 6.78, 15.01], [1.56, 0.37, 15.1], [4.2, 8.45, 15.3], [8.44, 4.53, 15.79], [5.79, 3.96, 16.0], [8.2, 6.2, 16.09], [2.95, 0.85, 16.11], [7.55, 2.11, 16.17], [4.06, 5.78, 16.36], [6.56, 6.48, 16.51], [1.91, 2.15, 16.9], [4.42, 1.45, 17.05], [0.92, 6.44, 17.24], [5.53, 5.18, 17.29], [0.28, 1.87, 17.32], [2.68, 8.29, 17.41], [0.04, 0.21, 17.62], [4.28, 4.12, 18.1], [6.92, 4.7, 18.31], [4.52, 2.46, 18.4], [1.29, 7.8, 18.43], [5.16, 6.54, 18.49], [0.18, 2.88, 18.67], [6.15, 2.18, 18.82], [2.33, 6.5, 19.22], [8.29, 7.21, 19.37], [3.31, 2.22, 19.55], [7.19, 3.48, 19.61], [3.96, 6.78, 19.64], [1.56, 0.37, 19.73], [4.2, 8.45, 19.94], [8.43, 4.53, 20.42], [5.8, 3.97, 20.65], [8.19, 6.19, 20.7], [2.94, 0.84, 20.74], [7.57, 2.14, 20.87], [4.06, 5.79, 21.0], [6.58, 6.49, 21.18], [1.91, 2.13, 21.6], [4.42, 1.43, 21.7], [0.98, 6.38, 21.78], [5.52, 5.2, 21.94], [0.29, 1.8, 21.99], [2.72, 8.24, 22.0], [0.08, 0.14, 22.17], [4.34, 4.08, 22.8], [6.97, 4.72, 22.95], [4.64, 2.41, 23.04], [1.34, 7.71, 22.98], [5.16, 6.48, 23.21], [0.21, 2.64, 23.49], [6.28, 2.17, 23.36], [2.39, 6.41, 23.76], [8.37, 7.18, 23.92], [3.65, 2.12, 24.38], [7.32, 3.56, 24.18], [3.96, 6.52, 24.41], [1.64, 0.33, 24.24], [4.19, 8.16, 24.92], [0.17, 4.58, 24.93], [6.43, 3.38, 25.58], [8.41, 6.24, 25.34], [2.93, 0.73, 25.3], [4.07, 5.44, 25.65], [6.9, 6.46, 26.0], [1.23, 6.67, 26.3], [8.07, 7.19, 49.2], [5.95, 0.68, 49.17], [5.96, 0.69, 46.42], [8.08, 7.18, 46.45], [8.07, 7.18, 43.31], [5.95, 0.69, 43.31], [5.95, 0.69, 40.35], [8.07, 7.18, 40.35], [8.07, 7.18, 37.39], [5.95, 0.69, 37.39], [5.95, 0.69, 34.42], [8.07, 7.18, 34.42], [8.04, 7.04, 31.43], [5.94, 0.68, 31.38], [5.97, 0.8, 28.5], [8.15, 7.16, 28.86], [3.83, 7.19, 49.2], [1.71, 0.68, 49.17], [1.72, 0.69, 46.42], [3.84, 7.18, 46.45], [3.83, 7.18, 43.31], [1.71, 0.69, 43.31], [1.71, 0.69, 40.35], [3.83, 7.18, 40.35], [3.83, 7.18, 37.39], [1.71, 0.69, 37.39], [1.71, 0.69, 34.42], [3.83, 7.18, 34.42], [3.85, 7.09, 31.3], [1.73, 0.72, 31.45], [1.64, 0.65, 28.64], [3.71, 7.19, 28.62], [8.07, 2.87, 49.2], [5.95, 5.01, 49.17], [5.96, 5.02, 46.42], [8.08, 2.85, 46.45], [8.07, 2.86, 43.31], [5.95, 5.02, 43.31], [5.95, 5.02, 40.35], [8.07, 2.86, 40.35], [8.07, 2.86, 37.39], [5.95, 5.02, 37.39], [5.95, 5.02, 34.42], [8.07, 2.86, 34.42], [8.04, 2.89, 31.27], [5.97, 5.03, 31.56], [5.75, 4.91, 27.21], [8.02, 2.7, 28.61], [3.83, 2.87, 49.2], [1.71, 5.01, 49.17], [1.72, 5.02, 46.42], [3.84, 2.85, 46.45], [3.83, 2.86, 43.31], [1.71, 5.02, 43.31], [1.71, 5.02, 40.35], [3.83, 2.86, 40.35], [3.83, 2.86, 37.39], [1.71, 5.02, 37.39], [1.71, 5.02, 34.42], [3.83, 2.86, 34.42], [3.84, 2.84, 31.25], [1.69, 5.02, 31.51], [1.72, 5.38, 28.15], [3.84, 2.63, 28.58]], "relaxed_positions_A": [[7.46, 2.21, 6.8], [1.59, 1.24, 7.7], [4.35, 1.17, 7.75], [5.56, 5.02, 8.07], [8.32, 1.66, 8.04], [1.89, 8.5, 7.9], [8.01, 0.11, 8.76], [4.28, 3.91, 8.67], [6.88, 4.63, 9.15], [4.47, 2.19, 8.98], [1.03, 7.98, 9.4], [4.97, 6.49, 9.02], [0.09, 2.74, 9.37], [6.08, 2.09, 9.64], [2.28, 6.63, 9.65], [8.32, 6.82, 9.98], [3.3, 2.15, 10.26], [7.14, 3.34, 10.36], [3.88, 6.78, 10.27], [1.43, 0.4, 10.64], [4.11, 8.43, 10.62], [8.43, 4.38, 11.24], [5.78, 3.91, 11.41], [8.2, 6.02, 11.49], [2.97, 0.9, 11.51], [7.52, 2.02, 11.59], [4.02, 5.79, 11.63], [6.59, 6.43, 11.85], [1.92, 2.17, 12.31], [4.45, 1.44, 12.43], [0.96, 6.45, 12.53], [5.52, 5.15, 12.64], [0.28, 1.87, 12.71], [2.69, 8.3, 12.78], [0.04, 0.21, 12.99], [4.28, 4.12, 13.47], [6.92, 4.7, 13.68], [4.52, 2.46, 13.77], [1.29, 7.8, 13.8], [5.16, 6.54, 13.85], [0.18, 2.88, 14.04], [6.15, 2.18, 14.19], [2.33, 6.5, 14.59], [8.29, 7.21, 14.74], [3.31, 2.22, 14.92], [7.19, 3.48, 14.98], [3.96, 6.78, 15.01], [1.56, 0.37, 15.1], [4.2, 8.45, 15.3], [8.44, 4.53, 15.79], [5.79, 3.96, 16.0], [8.2, 6.2, 16.09], [2.95, 0.85, 16.11], [7.55, 2.11, 16.17], [4.06, 5.78, 16.36], [6.56, 6.48, 16.51], [1.91, 2.15, 16.9], [4.42, 1.45, 17.05], [0.92, 6.44, 17.24], [5.53, 5.18, 17.29], [0.28, 1.87, 17.32], [2.68, 8.29, 17.41], [0.04, 0.21, 17.62], [4.28, 4.12, 18.1], [6.92, 4.7, 18.31], [4.52, 2.46, 18.4], [1.29, 7.8, 18.43], [5.16, 6.54, 18.49], [0.18, 2.88, 18.67], [6.15, 2.18, 18.82], [2.33, 6.5, 19.22], [8.29, 7.21, 19.37], [3.31, 2.22, 19.55], [7.19, 3.48, 19.61], [3.96, 6.78, 19.64], [1.56, 0.37, 19.73], [4.2, 8.45, 19.94], [8.42, 4.54, 20.4], [5.8, 3.96, 20.64], [8.18, 6.2, 20.7], [2.94, 0.84, 20.75], [7.58, 2.14, 20.84], [4.05, 5.76, 20.98], [6.56, 6.49, 21.15], [1.91, 2.13, 21.58], [4.41, 1.43, 21.7], [0.96, 6.39, 21.79], [5.52, 5.19, 21.93], [0.28, 1.81, 21.98], [2.71, 8.23, 21.99], [0.08, 0.15, 22.17], [4.34, 4.07, 22.78], [6.97, 4.73, 22.93], [4.66, 2.41, 23.04], [1.33, 7.72, 23.0], [5.14, 6.48, 23.17], [0.22, 2.67, 23.47], [6.3, 2.17, 23.33], [2.38, 6.43, 23.76], [8.36, 7.19, 23.92], [3.67, 2.11, 24.38], [7.32, 3.58, 24.18], [3.96, 6.51, 24.41], [1.64, 0.34, 24.25], [4.21, 8.16, 24.91], [0.16, 4.61, 24.91], [6.42, 3.38, 25.55], [8.39, 6.27, 25.35], [2.95, 0.72, 25.31], [4.08, 5.41, 25.61], [6.86, 6.46, 25.97], [1.2, 6.7, 26.32], [8.05, 7.16, 49.04], [5.93, 0.64, 49.01], [5.94, 0.65, 46.26], [8.06, 7.14, 46.29], [8.05, 7.15, 43.15], [5.93, 0.66, 43.15], [5.93, 0.66, 40.19], [8.05, 7.15, 40.19], [8.05, 7.15, 37.23], [5.93, 0.66, 37.23], [5.93, 0.66, 34.27], [8.05, 7.15, 34.27], [7.98, 6.87, 31.37], [5.92, 0.63, 31.22], [5.97, 0.77, 28.35], [8.11, 7.1, 28.84], [3.81, 7.16, 49.04], [1.69, 0.64, 49.01], [1.7, 0.65, 46.26], [3.82, 7.14, 46.29], [3.81, 7.15, 43.15], [1.69, 0.66, 43.15], [1.69, 0.66, 40.19], [3.81, 7.15, 40.19], [3.81, 7.15, 37.23], [1.69, 0.66, 37.23], [1.69, 0.66, 34.27], [3.81, 7.15, 34.27], [3.84, 7.09, 31.19], [1.75, 0.71, 31.29], [1.62, 0.63, 28.47], [3.74, 7.13, 28.51], [8.05, 2.83, 49.04], [5.93, 4.97, 49.01], [5.94, 4.98, 46.26], [8.06, 2.81, 46.29], [8.05, 2.82, 43.15], [5.93, 4.98, 43.15], [5.93, 4.98, 40.19], [8.05, 2.82, 40.19], [8.05, 2.82, 37.23], [5.93, 4.98, 37.23], [5.93, 4.98, 34.27], [8.05, 2.82, 34.27], [8.03, 2.82, 31.17], [5.97, 5.01, 31.39], [5.74, 4.92, 27.27], [8.01, 2.69, 28.5], [3.81, 2.83, 49.04], [1.69, 4.97, 49.01], [1.7, 4.98, 46.26], [3.82, 2.81, 46.29], [3.81, 2.82, 43.15], [1.69, 4.98, 43.15], [1.69, 4.98, 40.19], [3.81, 2.82, 40.19], [3.81, 2.82, 37.23], [1.69, 4.98, 37.23], [1.69, 4.98, 34.27], [3.81, 2.82, 34.27], [3.82, 2.76, 31.15], [1.64, 5.0, 31.34], [1.73, 5.3, 28.14], [3.82, 2.6, 28.47]], "largest_force_eV_per_A": 0.12}, "notes_on_the_results": {"warnings": ["As₂O₅'s bare levels, and so the dipole, are those of its partly filled plane, and may be far from a real surface's. So may the line-up, where the crystals hardly bond.", "The slab of PbS carries a field, by which its levels are put 0.12 eV higher at the interface than in its middle. The values are less sure for that.", "Spin–orbit coupling may close or invert PbS's gap, so its edges may be out by a few tenths of an eV.", "The joined cell has next to no gap in r²SCAN, so the offsets depend on how the states there are filled.", "The comparison with measurements had no search of the whole zone, and took every spin–orbit shift from r²SCAN, so it doesn't test how the edges of PbS are found here."]}, "run_times": ["structure search with the learned potential PET-MAD and D3 (176 atoms): 1,330 s on 16 vCPUs (AMD EPYC).", "r²SCAN+rVV10 potentials and edges of a bulk crystal in our DFT code, 2 runs (2 to 28 atoms): 5 to 23 s each on 16 vCPUs (AMD EPYC, Intel Xeon).", "HSE06 band edges of a bulk crystal in our DFT code (28 atoms): 14 s on 60 vCPUs (AMD EPYC).", "HSE06 band edges of a bulk crystal in our DFT code (2 atoms): 8 s on 16 vCPUs (AMD EPYC).", "r²SCAN+rVV10 relaxation of a slab in our DFT code, 7 runs (64 to 176 atoms): 55 to 816 s each on 16 vCPUs (AMD EPYC, Intel Xeon).", "r²SCAN+rVV10 single point of a slab in our DFT code, 7 runs (64 to 176 atoms): 63 to 986 s each on 16 vCPUs (AMD EPYC, Intel Xeon).", "HSE06 band edges of As₂O₅, at listed points and over the zone, in our DFT code (28 atoms): 21 s on 16 vCPUs (AMD EPYC).", "HSE06 band edges of PbS, at listed points and over the zone, in our DFT code (2 atoms): 9 s on 16 vCPUs (AMD EPYC).", "HSE06 band edges of PbS over the zone, without and with spin–orbit coupling, each started from r²SCAN, in our DFT code (2 atoms): 54 s on 16 vCPUs (Intel Xeon)."]}